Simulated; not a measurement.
{"series": "Adsorption of the compounds MMe3 on θ-TaN(0001), with a full layer of NH in the places of the next N", "what_changes": "the central atom M", "about": "These values are gathered from the members' own records, and the series may have further members that aren't given here. A pair of members is compared in the methods that have both. The methods disagree on it if two put it in opposite orders, each by more than any stated margin, and it's otherwise too close to tell if one is within that margin. Signs are counted likewise. A percentage is null where the mean size is within the margin. Agreement between methods doesn't show that they're right.", "quantities": [{"quantity": "adsorption energy, in eV", "methods_and_checks": ["Plane-wave PAW DFT, with one adsorbate in a periodic slab's cell. A learned potential proposed the poses, r²SCAN+rVV10 relaxed the best, and the other functionals took its lowest structure, which they relaxed again on metals and left as it was elsewhere, so another form may be lower in them. Each value is for the lowest structure found in which the adsorbate stays whole, counted from the clean slab and the free adsorbate, and is negative for binding. A member that reacted in every start, or in effect in its lowest structure, is missing. Reactions weren't searched for and no barrier was calculated, so a member with no remark on a lower product may be only metastable too. Members can also differ in their cell, as each one's coverage shows, and unlike surfaces in their slab's thickness and in how fully they're ended."], "members": [{"member": "AlMe3", "note": "1.1 per nm²; Al bonded to the surface's N at 2.05 Å; counted from the monomer, though its vapour can be largely dimers; its class is unchecked against measurements", "r²SCAN+rVV10": -0.9, "rev-vdW-DF2": -0.67, "vdW-DF2": -0.37}, {"member": "GaMe3", "note": "1.1 per nm²; no bond to the surface; its class is unchecked against measurements", "r²SCAN+rVV10": -0.62, "rev-vdW-DF2": -0.5, "vdW-DF2": -0.52}, {"member": "InMe3", "note": "1.1 per nm²; no bond to the surface; its class is unchecked against measurements", "r²SCAN+rVV10": -0.73, "rev-vdW-DF2": -0.56, "vdW-DF2": -0.58}], "agreement": {"margin": 0.05, "all methods": {"on_each_member's_sign": {"agree": 3, "disagree": 0}, "on_each_pair's_order": {"agree": 1, "disagree": 2}}, "rev-vdW-DF2 against r²SCAN+rVV10": {"on_each_member's_sign": {"agree": 3, "disagree": 0}, "on_each_pair's_order": {"agree": 3, "disagree": 0}, "mean_difference": 0.173, "mean_absolute_difference_as_percent_of_the_mean_size": 23.1, "mean_absolute_difference_in_changes_between_members_as_percent_of_their_mean_size": 39.3}, "vdW-DF2 against r²SCAN+rVV10": {"on_each_member's_sign": {"agree": 3, "disagree": 0}, "on_each_pair's_order": {"agree": 1, "disagree": 2}, "mean_difference": 0.26, "mean_absolute_difference_as_percent_of_the_mean_size": 34.7, "mean_absolute_difference_in_changes_between_members_as_percent_of_their_mean_size": 153.6}}}]}